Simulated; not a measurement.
{"series": "Adsorption of C2H4 on H-ended (100) faces", "what_changes": "the semiconductor", "about": "These values are gathered from the members' own records, and the series may have further members that aren't given here. A pair of members is compared in the methods that have both. The methods disagree on it if two put it in opposite orders, each by more than any stated margin, and it's otherwise too close to tell if one is within that margin. Signs are counted likewise. A percentage is null where the mean size is within the margin. Agreement between methods doesn't show that they're right.", "quantities": [{"quantity": "adsorption energy, in eV", "methods_and_checks": ["Plane-wave PAW DFT, with one adsorbate in a periodic slab's cell. A learned potential proposed the poses, r²SCAN+rVV10 relaxed the best, and the other functionals took its lowest structure, which they relaxed again on metals and left as it was elsewhere, so another form may be lower in them. Each value is for the lowest structure found in which the adsorbate stays whole, counted from the clean slab and the free adsorbate, and is negative for binding. A member that reacted in every start, or in effect in its lowest structure, is missing. Reactions weren't searched for and no barrier was calculated, so a member with no remark on a lower product may be only metastable too. Members can also differ in their cell, as each one's coverage shows, and unlike surfaces in their slab's thickness and in how fully they're ended."], "members": [{"member": "Si(100)-(2×1), with one H on each dimer atom", "note": "0.8 per nm²; no bond to the surface; the search also met a lower product of a reaction, at -1.66 eV in r²SCAN+rVV10; its class is unchecked against measurements", "r²SCAN+rVV10": -0.15, "rev-vdW-DF2": -0.16, "RPBE-D3": -0.17, "HSE06-D3": -0.21, "ωB97M-V": -0.19}, {"member": "Si₀.₅Ge₀.₅(100)-(2×1), with one H on each dimer atom", "note": "0.8 per nm²; no bond to the surface; the search also met a lower product of a reaction, at -1.64 eV in r²SCAN+rVV10; its class is unchecked against measurements", "r²SCAN+rVV10": -0.17, "rev-vdW-DF2": -0.16, "RPBE-D3": -0.19, "HSE06-D3": -0.23, "ωB97M-V": -0.2}, {"member": "Ge(100)-(2×1), with one H on each dimer atom", "note": "0.8 per nm²; no bond to the surface; the search also met a lower product of a reaction, at -1.53 eV in r²SCAN+rVV10; its class is unchecked against measurements", "r²SCAN+rVV10": -0.17, "rev-vdW-DF2": -0.15, "RPBE-D3": -0.18, "HSE06-D3": -0.23, "ωB97M-V": -0.2}], "agreement": {"margin": 0.05, "all methods": {"on_each_member's_sign": {"agree": 3, "disagree": 0}, "on_each_pair's_order": {"agree": 0, "disagree": 0, "too_close_to_tell": 3}}, "rev-vdW-DF2 against r²SCAN+rVV10": {"on_each_member's_sign": {"agree": 3, "disagree": 0}, "on_each_pair's_order": {"agree": 0, "disagree": 0, "too_close_to_tell": 3}, "mean_difference": 0.00667, "mean_absolute_difference_as_percent_of_the_mean_size": 8.2, "mean_absolute_difference_in_changes_between_members_as_percent_of_their_mean_size": null}, "RPBE-D3 against r²SCAN+rVV10": {"on_each_member's_sign": {"agree": 3, "disagree": 0}, "on_each_pair's_order": {"agree": 0, "disagree": 0, "too_close_to_tell": 3}, "mean_difference": -0.0167, "mean_absolute_difference_as_percent_of_the_mean_size": 10.2, "mean_absolute_difference_in_changes_between_members_as_percent_of_their_mean_size": null}, "HSE06-D3 against r²SCAN+rVV10": {"on_each_member's_sign": {"agree": 3, "disagree": 0}, "on_each_pair's_order": {"agree": 0, "disagree": 0, "too_close_to_tell": 3}, "mean_difference": -0.06, "mean_absolute_difference_as_percent_of_the_mean_size": 36.7, "mean_absolute_difference_in_changes_between_members_as_percent_of_their_mean_size": null}, "ωB97M-V against r²SCAN+rVV10": {"on_each_member's_sign": {"agree": 3, "disagree": 0}, "on_each_pair's_order": {"agree": 0, "disagree": 0, "too_close_to_tell": 3}, "mean_difference": -0.0333, "mean_absolute_difference_as_percent_of_the_mean_size": 20.4, "mean_absolute_difference_in_changes_between_members_as_percent_of_their_mean_size": null}}}]}